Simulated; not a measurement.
{"material": "Fm-3m BaF₂(111) on P6₃/mmc WS₂(0001)", "family": "junctions of semiconductors and insulators", "design": {"substrate": "WS2", "film": "BaF2", "fit": 1}, "method": "One abrupt interface between two stoichiometric slabs in vacuum, at 0 K, with the film strained to the substrate. Indices are on the axes of each space group's standard setting. Each crystal was relaxed beforehand in r²SCAN+rVV10 in VASP. The learned potential PET-MAD ranked its faces and endings, and with D3 chose the arrangement, and but for magnetic metals and some other magnets set the film's thinning and inner displacements and each slab's far face, which DFT holds as they are. r²SCAN+rVV10 in our DFT code (PAW, 480 eV, dipole correction) relaxed up to 6 Å on each side of the interface, and the same atoms of each slab alone, for up to three pairs of endings. The values are those of the pair with the highest work of separation less the cost of its two cuts, which is the potential's less what the bare slabs gain in DFT. Band edges are those of the unstrained bulk crystals in HSE06, plus any spin–orbit shift from r²SCAN in VASP, lined up by the atoms' potentials in each slab's middle, and followed to the interface along any field there.", "check_against_measurements": {"summary": "The valence offsets were compared with published measurements on 103 pairs, whatever face was measured, and the conduction offsets on 40, many of them derived from measured gaps. They were 0.91 and 0.93 eV off (root mean square). Half of the valence offsets were within 0.38 eV, but 19 missed by over 1 eV, and the worst by 3.9 eV. Sorted afterwards, those with a face that is said to be made neutral by a partly filled plane, or with a warning of a field, did no better than predicting no change, and those with a gap of over 6 eV were about 1.2 eV off. The work and the dipole are unchecked. About a fifth of the library was added after this comparison: most of its magnets, ordered alloys and semimetals, every crystal of over 24 atoms, and those with Pr, Nd or a noble gas.", "properties": {"valence offset": {"bar": "missed, with a mean error in a change of 0.92 eV, against a bar of 0.35 and 1.76 for predicting no change", "least_change_taken_as_resolved": "0.95 eV"}, "conduction offset": {"bar": "missed, with a mean error in a change of 0.70 eV, against a bar of 0.35 and 1.42 for predicting no change", "least_change_taken_as_resolved": "0.95 eV"}}}, "known_limit": "Our DFT code often warns that a k-mesh, which is shifted off Γ, lacks the crystal's symmetry. For 107 bulk crystals with that warning, the HSE06 gaps were within 0.1 eV of VASP's. Its effect on the slabs is untested.", "warnings": ["Nothing tests how far the two crystals would react in time, or whether this interface could be grown. Other faces, endings or oxygen contents can give very different values."], "substrate": {"formula": "WS2", "space_group": "P6_3/mmc", "lattice_lengths_A": [3.167, 3.167, 12.419], "face": "(0001)", "cells_in_the_ending": 1, "outer_planes_before_relaxing": "S, W at 1.6 Å", "on_the_relaxed_bare_face": "each element's outermost atom lies at a depth of 0.0 Å for S and 1.6 Å for W", "hse06_gap_eV": 1.5, "r2scan_rvv10_gap_without_spin_orbit_coupling_eV": 1.11, "spin_orbit_coupling_included": true, "bare_ionisation_energy_eV": 5.46, "bare_electron_affinity_eV": 3.95}, "film": {"formula": "BaF2", "space_group": "Fm-3m", "lattice_lengths_A": [6.155, 6.155, 6.155], "face": "(111)", "cells_in_the_ending": 1, "outer_planes_before_relaxing": "F, Ba at 0.9 Å, F at 1.8 Å", "on_the_relaxed_bare_face": "each element's outermost atom lies at a depth of 0.0 Å for F and 0.9 Å for Ba", "note": "The lattice lengths are the unstrained crystal's, and the bare levels the strained film's.", "hse06_gap_eV": 8.84, "r2scan_rvv10_gap_without_spin_orbit_coupling_eV": 7.31, "spin_orbit_coupling_included": true, "bare_ionisation_energy_eV": 9.32, "bare_electron_affinity_eV": 0.49}, "fit": "4 cells of BaF₂(111) on 7 of WS₂(0001), with [1-10] along [5-4-10], in 60.8 Å² and 156 atoms; the film is strained by −3.7% and −3.7% in the plane and +3.4% along its normal", "values": {"valence_offset_eV": -3.95, "conduction_offset_eV": 3.38, "work_of_separation_J_per_m2": 0.26, "shortest_distance_across_A": 2.9, "interface_dipole_eV": -0.09, "alignment": "straddling (type I), with the lower conduction edge in WS₂ and the higher valence edge in WS₂"}, "standard_errors": {}, "definitions": {"valence_offset_eV": "The film's valence edge less the substrate's.", "conduction_offset_eV": "The film's conduction edge less the substrate's.", "work_of_separation_J_per_m2": "The energy to part the interface into two relaxed slabs, with the film still strained.", "shortest_distance_across_A": "The shortest distance between an atom of the substrate and one of the film.", "interface_dipole_eV": "How far joining raises the film's levels against the substrate's, from where a common vacuum level puts them."}, "search": ["the learned potential PET-MAD, with D3's dispersion, relaxed 32 placings, and has a work of separation of 0.29 J/m² for this one", "WS₂ ends, before relaxing and in one cell of its face, in S, W at 1.6 Å", "BaF₂ ends, before relaxing and in one cell of its face, in F, Ba at 0.9 Å, F at 1.8 Å"], "other_endings": [], "bonding": "shortest distance across 2.90 Å (F–S, the film's atom first); contacts within 1.17 times their covalent radii and 0.7 Å of both atoms' shortest: none", "structure": {"cell_A": [[-1.584, 8.229, 0.0], [-6.335, -5.486, 0.0], [0.0, 0.0, 60.48]], "symbols": "S W S S W S S W S S W S S W S S W S S W S S W S S W S S W S S W S S W S S W S S W S S W S S W S S W S S W S S W S S W S S W S S W S S W S S W S S W S S W S S W S S W S F Ba F F Ba F F Ba F F Ba F F Ba F F Ba F F Ba F F Ba F F Ba F F Ba F F Ba F F Ba F F Ba F F Ba F F Ba F F Ba F F Ba F F Ba F F Ba F F Ba F F Ba F F Ba F F Ba F F Ba F", "substrate_atoms": 84, "positions_from_the_learned_potential_A": [[-3.17, -1.83, 7.9], [-4.75, -0.92, 9.46], [-3.17, -1.83, 11.02], [-4.75, -0.91, 14.08], [-3.17, -1.83, 15.64], [-4.75, -0.91, 17.2], [-3.17, -1.83, 20.29], [-4.75, -0.91, 21.85], [-3.17, -1.83, 23.41], [-4.74, -0.93, 26.48], [-3.16, -1.84, 28.05], [-4.74, -0.92, 29.61], [-4.75, 0.91, 7.9], [-6.34, 1.83, 9.46], [-4.75, 0.91, 11.02], [-6.33, 1.83, 14.08], [-4.75, 0.91, 15.64], [-6.33, 1.83, 17.2], [-4.75, 0.91, 20.29], [-6.33, 1.83, 21.85], [-4.75, 0.91, 23.41], [-6.33, 1.82, 26.48], [-4.74, 0.9, 28.04], [-6.32, 1.81, 29.6], [-1.58, 0.91, 7.9], [-3.17, 1.83, 9.46], [-1.58, 0.91, 11.02], [-3.17, 1.83, 14.08], [-1.58, 0.91, 15.64], [-3.17, 1.83, 17.2], [-1.58, 0.91, 20.29], [-3.17, 1.83, 21.85], [-1.58, 0.91, 23.41], [-3.16, 1.82, 26.47], [-1.57, 0.91, 28.04], [-3.15, 1.83, 29.58], [-3.17, 3.66, 7.9], [-4.75, 4.57, 9.46], [-3.17, 3.66, 11.02], [-4.75, 4.57, 14.08], [-3.17, 3.66, 15.64], [-4.75, 4.57, 17.2], [-3.17, 3.66, 20.29], [-4.75, 4.57, 21.85], [-3.17, 3.66, 23.41], [-4.75, 4.57, 26.48], [-3.16, 3.65, 28.03], [-4.75, 4.55, 29.59], [-6.33, 3.66, 7.9], [-6.34, -3.66, 9.46], [-6.33, 3.66, 11.02], [-6.33, -3.66, 14.08], [-6.33, 3.66, 15.64], [-6.33, -3.66, 17.2], [-6.33, 3.66, 20.29], [-6.33, -3.66, 21.85], [-6.33, 3.66, 23.41], [-6.32, -3.66, 26.48], [-6.33, 3.64, 28.04], [-6.33, -3.66, 29.6], [-6.33, -1.83, 7.9], [-1.58, 4.57, 9.46], [-6.33, -1.83, 11.02], [-1.58, 4.57, 14.08], [-6.33, -1.83, 15.64], [-1.58, 4.57, 17.2], [-6.33, -1.83, 20.29], [-1.58, 4.57, 21.85], [-6.33, -1.83, 23.41], [-1.57, 4.57, 26.48], [-6.33, -1.83, 28.05], [-1.59, 4.56, 29.59], [-1.58, 6.4, 7.9], [-1.58, -0.92, 9.46], [-1.58, 6.4, 11.02], [-1.58, -0.91, 14.08], [-1.58, 6.4, 15.64], [-1.58, -0.91, 17.2], [-1.58, 6.4, 20.29], [-1.58, -0.91, 21.85], [-1.58, 6.4, 23.41], [-1.58, -0.92, 26.49], [-1.58, 6.39, 28.05], [-1.58, -0.92, 29.6], [-5.89, 1.05, 52.58], [-3.51, 1.5, 51.64], [-5.1, 3.33, 50.65], [-3.51, 1.51, 48.96], [-5.1, 3.34, 47.97], [-5.89, 1.05, 46.98], [-5.1, 3.34, 45.26], [-5.89, 1.05, 44.28], [-3.51, 1.51, 43.31], [-5.89, 1.05, 41.58], [-3.51, 1.51, 40.61], [-5.09, 3.34, 39.63], [-3.51, 1.51, 37.91], [-5.1, 3.34, 36.92], [-5.89, 1.05, 35.94], [-5.1, 3.34, 34.23], [-5.92, 1.05, 33.25], [-3.54, 1.5, 32.42], [-5.1, -3.07, 52.58], [-4.31, 5.62, 51.64], [-4.3, -0.78, 50.65], [-4.3, 5.62, 48.96], [-4.31, -0.78, 47.97], [-5.09, -3.06, 46.98], [-4.3, -0.78, 45.26], [-5.09, -3.06, 44.28], [-4.3, 5.62, 43.31], [-5.1, -3.06, 41.58], [-4.3, 5.62, 40.61], [-4.3, -0.78, 39.63], [-4.3, 5.62, 37.91], [-4.31, -0.78, 36.92], [-5.09, -3.07, 35.93], [-4.32, -0.78, 34.24], [-5.09, -3.06, 33.22], [-4.28, 5.64, 32.35], [-2.72, 3.79, 52.58], [-6.68, -1.24, 51.64], [-1.93, 6.08, 50.65], [-6.68, -1.23, 48.96], [-1.93, 6.08, 47.97], [-2.72, 3.79, 46.98], [-1.93, 6.08, 45.26], [-2.72, 3.79, 44.28], [-6.68, -1.23, 43.31], [-2.72, 3.79, 41.58], [-6.68, -1.23, 40.61], [-1.93, 6.08, 39.63], [-6.68, -1.24, 37.91], [-1.93, 6.08, 36.93], [-2.72, 3.79, 35.93], [-1.94, 6.07, 34.26], [-2.72, 3.79, 33.24], [-6.67, -1.24, 32.34], [-1.93, -0.32, 52.58], [-7.47, 2.87, 51.64], [-1.14, 1.96, 50.65], [-7.47, 2.88, 48.96], [-1.14, 1.96, 47.97], [-1.93, -0.32, 46.98], [-1.14, 1.97, 45.26], [-1.93, -0.32, 44.28], [-7.47, 2.88, 43.31], [-1.93, -0.32, 41.58], [-7.47, 2.88, 40.61], [-1.14, 1.97, 39.63], [-7.47, 2.88, 37.91], [-1.13, 1.97, 36.92], [-1.93, -0.32, 35.94], [-1.12, 1.97, 34.24], [-1.93, -0.32, 33.26], [-7.49, 2.89, 32.31]], "relaxed_positions_A": [[-3.17, -1.83, 7.9], [-4.75, -0.92, 9.46], [-3.17, -1.83, 11.02], [-4.75, -0.91, 14.08], [-3.17, -1.83, 15.64], [-4.75, -0.91, 17.2], [-3.17, -1.83, 20.29], [-4.75, -0.91, 21.85], [-3.17, -1.83, 23.41], [-4.74, -0.93, 26.49], [-3.16, -1.84, 28.05], [-4.74, -0.92, 29.62], [-4.75, 0.91, 7.9], [-6.34, 1.83, 9.46], [-4.75, 0.91, 11.02], [-6.33, 1.83, 14.08], [-4.75, 0.91, 15.64], [-6.33, 1.83, 17.2], [-4.75, 0.91, 20.29], [-6.33, 1.83, 21.85], [-4.75, 0.91, 23.41], [-6.33, 1.82, 26.49], [-4.74, 0.9, 28.04], [-6.32, 1.82, 29.61], [-1.58, 0.91, 7.9], [-3.17, 1.83, 9.46], [-1.58, 0.91, 11.02], [-3.17, 1.83, 14.08], [-1.58, 0.91, 15.64], [-3.17, 1.83, 17.2], [-1.58, 0.91, 20.29], [-3.17, 1.83, 21.85], [-1.58, 0.91, 23.41], [-3.16, 1.82, 26.47], [-1.57, 0.91, 28.04], [-3.15, 1.83, 29.59], [-3.17, 3.66, 7.9], [-4.75, 4.57, 9.46], [-3.17, 3.66, 11.02], [-4.75, 4.57, 14.08], [-3.17, 3.66, 15.64], [-4.75, 4.57, 17.2], [-3.17, 3.66, 20.29], [-4.75, 4.57, 21.85], [-3.17, 3.66, 23.41], [-4.75, 4.57, 26.48], [-3.16, 3.65, 28.03], [-4.74, 4.55, 29.6], [-6.33, 3.66, 7.9], [-6.34, -3.66, 9.46], [-6.33, 3.66, 11.02], [-6.33, -3.66, 14.08], [-6.33, 3.66, 15.64], [-6.33, -3.66, 17.2], [-6.33, 3.66, 20.29], [-6.33, -3.66, 21.85], [-6.33, 3.66, 23.41], [-6.32, -3.66, 26.49], [-6.33, 3.65, 28.05], [-6.33, -3.66, 29.61], [-6.33, -1.83, 7.9], [-1.58, 4.57, 9.46], [-6.33, -1.83, 11.02], [-1.58, 4.57, 14.08], [-6.33, -1.83, 15.64], [-1.58, 4.57, 17.2], [-6.33, -1.83, 20.29], [-1.58, 4.57, 21.85], [-6.33, -1.83, 23.41], [-1.57, 4.57, 26.48], [-6.33, -1.83, 28.05], [-1.59, 4.56, 29.61], [-1.58, 6.4, 7.9], [-1.58, -0.92, 9.46], [-1.58, 6.4, 11.02], [-1.58, -0.91, 14.08], [-1.58, 6.4, 15.64], [-1.58, -0.91, 17.2], [-1.58, 6.4, 20.29], [-1.58, -0.91, 21.85], [-1.58, 6.4, 23.41], [-1.58, -0.92, 26.49], [-1.58, 6.39, 28.05], [-1.58, -0.92, 29.61], [-5.89, 1.05, 52.6], [-3.52, 1.5, 51.66], [-5.1, 3.33, 50.67], [-3.51, 1.51, 48.98], [-5.1, 3.34, 47.99], [-5.89, 1.05, 47.0], [-5.1, 3.34, 45.28], [-5.89, 1.05, 44.3], [-3.51, 1.51, 43.33], [-5.89, 1.05, 41.6], [-3.51, 1.51, 40.63], [-5.1, 3.34, 39.65], [-3.51, 1.51, 37.93], [-5.1, 3.34, 36.94], [-5.89, 1.05, 35.95], [-5.1, 3.34, 34.26], [-5.91, 1.05, 33.28], [-3.54, 1.5, 32.44], [-5.1, -3.06, 52.6], [-4.31, 5.62, 51.66], [-4.31, -0.78, 50.67], [-4.3, 5.62, 48.98], [-4.31, -0.78, 47.99], [-5.1, -3.06, 47.0], [-4.31, -0.78, 45.28], [-5.1, -3.06, 44.3], [-4.3, 5.62, 43.33], [-5.1, -3.06, 41.6], [-4.3, 5.62, 40.63], [-4.3, -0.78, 39.65], [-4.31, 5.62, 37.93], [-4.31, -0.78, 36.94], [-5.1, -3.07, 35.94], [-4.31, -0.78, 34.27], [-5.09, -3.06, 33.25], [-4.28, 5.65, 32.37], [-2.72, 3.79, 52.6], [-6.68, -1.24, 51.66], [-1.93, 6.08, 50.67], [-6.68, -1.23, 48.98], [-1.94, 6.08, 47.99], [-2.72, 3.8, 47.0], [-1.93, 6.08, 45.28], [-2.72, 3.8, 44.3], [-6.68, -1.23, 43.33], [-2.72, 3.8, 41.6], [-6.68, -1.23, 40.63], [-1.93, 6.08, 39.65], [-6.68, -1.23, 37.93], [-1.93, 6.08, 36.95], [-2.72, 3.79, 35.94], [-1.94, 6.08, 34.28], [-2.72, 3.8, 33.28], [-6.67, -1.24, 32.36], [-1.93, -0.32, 52.6], [-7.48, 2.87, 51.66], [-1.14, 1.96, 50.67], [-7.47, 2.88, 48.98], [-1.14, 1.97, 47.99], [-1.93, -0.32, 47.0], [-1.14, 1.97, 45.28], [-1.93, -0.32, 44.3], [-7.47, 2.88, 43.33], [-1.93, -0.32, 41.6], [-7.47, 2.88, 40.63], [-1.14, 1.97, 39.65], [-7.47, 2.88, 37.93], [-1.14, 1.97, 36.94], [-1.93, -0.32, 35.95], [-1.12, 1.98, 34.26], [-1.93, -0.31, 33.29], [-7.49, 2.88, 32.33]], "largest_force_eV_per_A": 0.056}, "notes_on_the_results": {"warnings": ["In the slab of BaF₂, the elements' potentials have shifted from the bulk's by amounts that differ by 0.33 eV, and their mean places its edges."]}, "run_times": ["structure search with the learned potential PET-MAD and D3 (156 atoms): 143 s on 16 vCPUs (AMD EPYC).", "r²SCAN+rVV10 potentials and edges of a bulk crystal in our DFT code, 2 runs (3 to 6 atoms): 7 to 10 s each on 16 vCPUs (AMD EPYC).", "HSE06 band edges of a bulk crystal in our DFT code, 2 runs (3 to 6 atoms): 6 to 10 s each on 16 vCPUs (AMD EPYC).", "r²SCAN+rVV10 relaxation of a slab in our DFT code, 3 runs (72 to 156 atoms): 19 to 132 s each on 16 vCPUs (AMD EPYC).", "r²SCAN+rVV10 single point of a slab in our DFT code, 3 runs (72 to 156 atoms): 63 to 631 s each on 16 vCPUs (AMD EPYC, Intel Xeon)."]}